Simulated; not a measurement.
{"material": "C2/m TaAs₂(10-1) on Fm-3m PbSe(100)", "family": "metals on semiconductors and insulators", "design": {"substrate": "PbSe", "film": "TaAs2", "fit": 1}, "method": "One abrupt interface between two stoichiometric slabs in vacuum, at 0 K, with the film strained to the substrate. Indices are on the axes of each space group's standard setting. Each crystal was relaxed beforehand in r²SCAN+rVV10 in VASP. The learned potential PET-MAD ranked its faces and endings, and with D3 chose the arrangement, and but for magnetic metals and some other magnets set the film's thinning and inner displacements and each slab's far face, which DFT holds as they are. r²SCAN+rVV10 in our DFT code (PAW, 480 eV, dipole correction) relaxed up to 6 Å on each side of the interface, and the same atoms of each slab alone, for up to three pairs of endings. The values are those of the pair with the highest work of separation less the cost of its two cuts, which is the potential's less what the bare slabs gain in DFT. Band edges are those of the unstrained bulk crystals in HSE06, plus any spin–orbit shift, lined up by the atoms' potentials in each slab's middle, and followed to the interface along any field there. The spin–orbit shifts of PbSe are HSE06's own, on that build. They're how far the whole zone's edges move, against the mean potential, when the coupling is turned on.", "check_against_measurements": {"summary": "The barriers were compared with published measurements on 249 pairs, whatever face was measured and with a pair's two barriers related by its measured gap, and were 0.45 eV off for electrons and 0.53 for holes (root mean square), with the largest misses on wide gaps. Their differences between two substrates under one metal beat predicting none, though for electrons only narrowly without the gaps of over 5 eV, but those between two metals on one substrate didn't: they were 0.44 eV off against 0.38, though 70% of those measured at 0.2 eV or more had the right sign. The works were compared with those of 62 pairs, mostly from liquid drops on ceramics or glass and then raised by 28% (the median by which the solid metals' calculated surface energies exceed their liquids' measured surface tensions), and were 0.76 J/m² too high on average, most of all on nitrides, SiC and diamond, and their differences were worse than predicting none (1.04 against 0.54 J/m²). The dipole is unchecked. Where two metals' barriers were calculated to differ by 0.65 eV or more, the measured difference was typically a third of that, so a ranking of metals is the calculation's, and may not hold in real contacts. The 25 electron barriers that were calculated at 0.6 eV or less, with 1.5 eV or more for holes, were 0.5 eV too low on average. About a fifth of the library was added after this comparison: most of its magnets, ordered alloys and semimetals, every crystal of over 24 atoms, and those with Pr, Nd or a noble gas. Eleven electron barriers with those metals, seven of them Cr's, were then 0.77 eV off, or 0.43 without Cr on BN, which was 2.2 eV too low. Three more were stopped unfinished.", "properties": {"electron barrier": {"bar": "missed, with an error in a change of substrate of 0.63 eV, against a bar of 0.40 and 1.31 for predicting no change", "least_change_taken_as_resolved": "0.65 eV"}, "hole barrier": {"bar": "missed, with an error in a change of substrate of 0.80 eV, against a bar of 0.40 and 1.71 for predicting no change", "least_change_taken_as_resolved": "0.8 eV"}}, "failed": {"a barrier's change between two metals on one substrate": "an error of 0.44 eV, against a bar of 0.40 and 0.38 for predicting no change", "work of separation": "an error in a change of 1.04 J/m², against a bar of 0.45 and 0.54 for predicting no change"}}, "known_limit": "Against measurements of liquid metals on crystals with a gap, this method's works of separation did worse than predicting no change. They are those of ideal, clean faces, and can be many times the measured ones, above all on diamond, SiC and nitrides. Our DFT code often warns that a k-mesh, which is shifted off Γ, lacks the crystal's symmetry. For 107 bulk crystals with that warning, the HSE06 gaps were within 0.1 eV of VASP's. Its effect on the slabs is untested.", "warnings": ["Nothing tests how far the two crystals would react in time, or whether this interface could be grown. Other faces, endings or oxygen contents can give very different values."], "caution": "Some of these results are doubtful; see the notes after them.", "substrate": {"formula": "PbSe", "space_group": "Fm-3m", "lattice_lengths_A": [6.145, 6.145, 6.145], "face": "(100)", "cells_in_the_ending": 1, "outer_planes_before_relaxing": "PbSe, PbSe at 3.1 Å", "on_the_relaxed_bare_face": "each element's outermost atom lies at a depth of 0.0 Å for Se and 0.0 Å for Pb", "hse06_gap_eV": 0.15, "r2scan_rvv10_gap_without_spin_orbit_coupling_eV": 0.57, "spin_orbit_coupling_included": true, "bare_ionisation_energy_eV": 4.46, "bare_electron_affinity_eV": 4.3}, "film": {"formula": "TaAs2", "space_group": "C2/m", "lattice_lengths_A": [9.348, 3.406, 7.78], "face": "(10-1)", "cells_in_the_ending": 1, "outer_planes_before_relaxing": "As, As at 0.6 Å, Ta at 1.2 Å, Ta at 1.7 Å", "on_the_relaxed_bare_face": "each element's outermost atom lies at a depth of 0.0 Å for As and 1.2 Å for Ta", "note": "The lattice lengths are the unstrained crystal's, and the bare levels the strained film's.", "bare_work_function_eV": 4.92}, "fit": "4 cells of TaAs₂(10-1) on 6 of PbSe(100), with [101] along [011], in 113.3 Å² and 192 atoms; the film is strained by −0.1% and −4.3% in the plane and +1.3% along its normal", "values": {"electron_barrier_eV": 0.25, "hole_barrier_eV": -0.1, "work_of_separation_J_per_m2": 0.51, "shortest_distance_across_A": 2.99, "interface_dipole_eV": 0.36}, "standard_errors": {"electron_barrier_eV": 0.2, "hole_barrier_eV": 0.2, "interface_dipole_eV": 0.2}, "definitions": {"electron_barrier_eV": "The substrate's conduction edge less the Fermi level.", "hole_barrier_eV": "The Fermi level less the substrate's valence edge.", "work_of_separation_J_per_m2": "The energy to part the interface into two relaxed slabs, with the film still strained.", "shortest_distance_across_A": "The shortest distance between an atom of the substrate and one of the film.", "interface_dipole_eV": "How far joining raises the film's levels against the substrate's, from where a common vacuum level puts them.", "standard_errors": "Rough allowances for tied endings, a field in a slab, charge in r²SCAN's bands or a semimetal's gap on the k-mesh. They aren't statistical, and leave out the method's own error."}, "search": ["the learned potential PET-MAD, with D3's dispersion, relaxed 32 placings, and has a work of separation of 0.76 J/m² for this one", "PbSe ends, before relaxing and in one cell of its face, in PbSe, PbSe at 3.1 Å", "TaAs₂ ends, before relaxing and in one cell of its face, in As, As at 0.6 Å, Ta at 1.2 Å, Ta at 1.7 Å"], "other_endings": [], "bonding": "shortest distance across 2.99 Å (As–Pb, the film's atom first); contacts within 1.17 times their covalent radii and 0.7 Å of both atoms' shortest: As–Pb 1.8 per nm² at 2.99 Å", "structure": {"cell_A": [[8.69, 0.0, 0.0], [0.0, 13.036, 0.0], [0.0, 0.0, 51.2]], "symbols": "Pb Se Pb Se Pb Se Pb Se Pb Se Pb Se Pb Se Pb Se Pb Se Pb Se Pb Se Pb Se Pb Se Pb Se Pb Se Pb Se Pb Se Pb Se Pb Se Pb Se Pb Se Pb Se Pb Se Pb Se Pb Se Pb Se Pb Se Pb Se Pb Se Pb Se Pb Se Pb Se Pb Se Pb Se Pb Se Pb Se Pb Se Pb Se Pb Se Pb Se Pb Se Pb Se Pb Se Pb Se Pb Se Pb Se Pb Se Pb Se As As Ta Ta As As As As Ta Ta As As As As Ta Ta As As As As Ta Ta As As As As Ta Ta As As As As Ta Ta As As As As Ta Ta As As As As Ta Ta As As As As Ta Ta As As As As Ta Ta As As As As Ta Ta As As As As Ta Ta As As As As Ta Ta As As As As Ta Ta As As As As Ta Ta As As As As Ta Ta As As", "substrate_atoms": 96, "positions_from_the_learned_potential_A": [[2.17, 2.17, 6.61], [8.69, 13.03, 6.59], [8.69, 13.04, 9.48], [2.17, 2.17, 9.49], [2.17, 2.17, 12.69], [0.0, 0.0, 12.69], [0.0, 0.0, 15.76], [2.17, 2.17, 15.76], [2.17, 2.17, 18.84], [0.0, 0.0, 18.84], [0.0, 0.0, 21.91], [2.17, 2.17, 21.91], [2.21, 2.2, 25.13], [8.69, 13.03, 24.9], [0.06, 0.04, 27.93], [2.2, 2.17, 28.02], [2.17, 6.52, 6.61], [8.69, 4.34, 6.59], [8.69, 4.34, 9.48], [2.17, 6.51, 9.49], [2.17, 6.52, 12.69], [0.0, 4.35, 12.69], [0.0, 4.35, 15.76], [2.17, 6.52, 15.76], [2.17, 6.52, 18.84], [0.0, 4.35, 18.84], [0.0, 4.35, 21.91], [2.17, 6.52, 21.91], [2.21, 6.49, 25.12], [0.0, 4.35, 25.02], [0.04, 4.35, 28.13], [2.2, 6.54, 28.01], [2.17, 10.86, 6.61], [8.69, 8.68, 6.59], [8.69, 8.69, 9.48], [2.17, 10.86, 9.49], [2.17, 10.86, 12.69], [0.0, 8.69, 12.69], [0.0, 8.69, 15.76], [2.17, 10.86, 15.76], [2.17, 10.86, 18.84], [0.0, 8.69, 18.84], [0.0, 8.69, 21.91], [2.17, 10.86, 21.91], [2.2, 10.87, 25.09], [8.69, 8.7, 24.91], [0.05, 8.66, 27.93], [2.16, 10.87, 28.0], [6.51, 2.17, 6.61], [4.34, 13.03, 6.59], [4.34, 13.04, 9.48], [6.51, 2.17, 9.49], [6.52, 2.17, 12.69], [4.35, 0.0, 12.69], [4.35, 0.0, 15.76], [6.52, 2.17, 15.76], [6.52, 2.17, 18.84], [4.35, 0.0, 18.84], [4.35, 0.0, 21.91], [6.52, 2.17, 21.91], [6.48, 2.19, 25.1], [4.35, 13.03, 25.0], [4.35, 13.0, 28.19], [6.49, 2.12, 27.97], [6.51, 6.52, 6.61], [4.34, 4.34, 6.59], [4.34, 4.34, 9.48], [6.51, 6.51, 9.49], [6.52, 6.52, 12.69], [4.35, 4.35, 12.69], [4.35, 4.35, 15.76], [6.52, 6.52, 15.76], [6.52, 6.52, 18.84], [4.35, 4.35, 18.84], [4.35, 4.35, 21.91], [6.52, 6.52, 21.91], [6.48, 6.51, 25.1], [4.34, 4.35, 25.04], [4.38, 4.34, 28.45], [6.49, 6.58, 27.96], [6.51, 10.86, 6.61], [4.34, 8.68, 6.59], [4.34, 8.69, 9.48], [6.51, 10.86, 9.49], [6.52, 10.86, 12.69], [4.35, 8.69, 12.69], [4.35, 8.69, 15.76], [6.52, 10.86, 15.76], [6.52, 10.86, 18.84], [4.35, 8.69, 18.84], [4.35, 8.69, 21.91], [6.52, 10.86, 21.91], [6.5, 10.87, 25.11], [4.35, 8.71, 25.0], [4.35, 8.73, 28.19], [6.53, 10.87, 28.07], [7.77, 1.1, 44.61], [2.79, 1.1, 44.14], [0.86, 12.51, 43.4], [6.65, 12.51, 42.82], [4.57, 1.1, 42.48], [8.36, 1.1, 41.62], [2.05, 12.51, 41.01], [5.79, 12.51, 40.32], [3.8, 1.1, 39.82], [0.83, 10.88, 39.22], [7.54, 12.51, 38.67], [2.59, 12.51, 38.02], [4.98, 1.11, 37.33], [0.04, 1.1, 36.67], [6.74, 12.51, 36.12], [3.79, 12.51, 35.51], [1.8, 1.1, 35.03], [5.53, 1.11, 34.32], [7.89, 12.51, 33.7], [3.01, 12.52, 32.85], [0.95, 1.12, 32.55], [6.72, 10.88, 31.87], [4.82, 12.54, 31.18], [8.54, 12.54, 30.8], [7.77, 4.36, 44.61], [2.79, 4.36, 44.14], [0.86, 2.73, 43.4], [6.65, 2.73, 42.82], [4.57, 4.36, 42.48], [8.36, 4.36, 41.62], [2.05, 2.73, 41.01], [5.79, 2.73, 40.32], [3.8, 4.36, 39.82], [0.83, 1.11, 39.22], [7.54, 2.73, 38.67], [2.59, 2.73, 38.02], [4.98, 4.37, 37.33], [0.04, 4.36, 36.67], [6.74, 2.74, 36.12], [3.78, 2.73, 35.52], [1.8, 4.36, 35.05], [5.52, 4.36, 34.35], [7.92, 2.73, 33.74], [3.03, 2.74, 32.85], [0.96, 4.37, 32.58], [6.72, 1.13, 31.93], [4.81, 2.77, 31.17], [8.54, 2.77, 30.8], [7.77, 7.62, 44.61], [2.79, 7.62, 44.14], [0.86, 5.99, 43.4], [6.65, 5.99, 42.82], [4.57, 7.62, 42.48], [8.36, 7.62, 41.62], [2.05, 5.99, 41.01], [5.79, 5.99, 40.32], [3.8, 7.62, 39.82], [0.83, 4.36, 39.22], [7.54, 5.99, 38.67], [2.59, 5.99, 38.02], [4.98, 7.63, 37.33], [0.04, 7.62, 36.67], [6.74, 5.99, 36.12], [3.78, 6.0, 35.52], [1.8, 7.63, 35.03], [5.53, 7.62, 34.32], [7.92, 6.0, 33.74], [3.03, 5.99, 32.85], [0.95, 7.61, 32.55], [6.74, 4.36, 32.0], [4.81, 5.95, 31.17], [8.53, 5.96, 30.8], [7.77, 10.88, 44.61], [2.79, 10.88, 44.14], [0.86, 9.25, 43.4], [6.65, 9.25, 42.82], [4.57, 10.88, 42.48], [8.36, 10.88, 41.62], [2.05, 9.25, 41.01], [5.79, 9.25, 40.32], [3.8, 10.88, 39.82], [0.83, 7.62, 39.22], [7.54, 9.25, 38.67], [2.59, 9.25, 38.02], [4.98, 10.89, 37.33], [0.04, 10.88, 36.67], [6.74, 9.25, 36.12], [3.79, 9.26, 35.51], [1.79, 10.88, 35.02], [5.54, 10.88, 34.3], [7.89, 9.26, 33.7], [3.01, 9.25, 32.85], [0.95, 10.88, 32.54], [6.73, 7.6, 31.92], [4.82, 9.22, 31.18], [8.54, 9.23, 30.8]], "relaxed_positions_A": [[2.17, 2.17, 6.61], [8.69, 13.03, 6.59], [8.69, 13.04, 9.48], [2.17, 2.17, 9.49], [2.17, 2.17, 12.69], [0.0, 0.0, 12.69], [0.0, 0.0, 15.76], [2.17, 2.17, 15.76], [2.17, 2.17, 18.84], [0.0, 0.0, 18.84], [0.0, 0.0, 21.91], [2.17, 2.17, 21.91], [2.2, 2.18, 25.06], [8.69, 13.03, 24.93], [0.05, 0.02, 27.86], [2.18, 2.17, 28.02], [2.17, 6.52, 6.61], [8.69, 4.34, 6.59], [8.69, 4.34, 9.48], [2.17, 6.51, 9.49], [2.17, 6.52, 12.69], [0.0, 4.35, 12.69], [0.0, 4.35, 15.76], [2.17, 6.52, 15.76], [2.17, 6.52, 18.84], [0.0, 4.35, 18.84], [0.0, 4.35, 21.91], [2.17, 6.52, 21.91], [2.2, 6.51, 25.07], [0.01, 4.35, 25.03], [0.04, 4.35, 27.98], [2.18, 6.53, 28.02], [2.17, 10.86, 6.61], [8.69, 8.68, 6.59], [8.69, 8.69, 9.48], [2.17, 10.86, 9.49], [2.17, 10.86, 12.69], [0.0, 8.69, 12.69], [0.0, 8.69, 15.76], [2.17, 10.86, 15.76], [2.17, 10.86, 18.84], [0.0, 8.69, 18.84], [0.0, 8.69, 21.91], [2.17, 10.86, 21.91], [2.2, 10.86, 25.05], [8.69, 8.7, 24.94], [0.05, 8.67, 27.87], [2.16, 10.87, 28.02], [6.51, 2.17, 6.61], [4.34, 13.03, 6.59], [4.34, 13.04, 9.48], [6.51, 2.17, 9.49], [6.52, 2.17, 12.69], [4.35, 0.0, 12.69], [4.35, 0.0, 15.76], [6.52, 2.17, 15.76], [6.52, 2.17, 18.84], [4.35, 0.0, 18.84], [4.35, 0.0, 21.91], [6.52, 2.17, 21.91], [6.51, 2.17, 25.06], [4.36, 13.02, 25.04], [4.33, 13.02, 28.06], [6.51, 2.12, 28.0], [6.51, 6.52, 6.61], [4.34, 4.34, 6.59], [4.34, 4.34, 9.48], [6.51, 6.51, 9.49], [6.52, 6.52, 12.69], [4.35, 4.35, 12.69], [4.35, 4.35, 15.76], [6.52, 6.52, 15.76], [6.52, 6.52, 18.84], [4.35, 4.35, 18.84], [4.35, 4.35, 21.91], [6.52, 6.52, 21.91], [6.51, 6.53, 25.06], [4.36, 4.35, 25.12], [4.34, 4.35, 28.1], [6.51, 6.58, 27.99], [6.51, 10.86, 6.61], [4.34, 8.68, 6.59], [4.34, 8.69, 9.48], [6.51, 10.86, 9.49], [6.52, 10.86, 12.69], [4.35, 8.69, 12.69], [4.35, 8.69, 15.76], [6.52, 10.86, 15.76], [6.52, 10.86, 18.84], [4.35, 8.69, 18.84], [4.35, 8.69, 21.91], [6.52, 10.86, 21.91], [6.51, 10.87, 25.07], [4.36, 8.71, 25.04], [4.33, 8.71, 28.06], [6.53, 10.87, 28.13], [7.74, 1.1, 44.62], [2.76, 1.1, 44.15], [0.84, 12.51, 43.4], [6.62, 12.51, 42.82], [4.55, 1.1, 42.48], [8.33, 1.1, 41.63], [2.02, 12.51, 41.02], [5.76, 12.51, 40.33], [3.77, 1.1, 39.82], [0.81, 10.88, 39.22], [7.51, 12.51, 38.68], [2.57, 12.51, 38.02], [4.96, 1.11, 37.33], [0.01, 1.1, 36.67], [6.71, 12.51, 36.12], [3.76, 12.51, 35.53], [1.78, 1.1, 35.04], [5.51, 1.1, 34.36], [7.9, 12.5, 33.69], [3.02, 12.51, 32.88], [0.97, 1.12, 32.54], [6.7, 10.88, 31.88], [4.79, 12.54, 31.19], [8.52, 12.54, 30.8], [7.74, 4.36, 44.62], [2.76, 4.36, 44.15], [0.84, 2.73, 43.4], [6.62, 2.73, 42.82], [4.55, 4.36, 42.48], [8.33, 4.36, 41.63], [2.02, 2.73, 41.02], [5.76, 2.73, 40.33], [3.77, 4.36, 39.82], [0.81, 1.11, 39.22], [7.51, 2.73, 38.68], [2.57, 2.73, 38.02], [4.96, 4.37, 37.33], [0.01, 4.36, 36.67], [6.71, 2.73, 36.12], [3.75, 2.73, 35.53], [1.78, 4.36, 35.06], [5.51, 4.36, 34.37], [7.92, 2.73, 33.73], [3.04, 2.74, 32.88], [0.98, 4.36, 32.57], [6.71, 1.12, 31.94], [4.8, 2.76, 31.18], [8.52, 2.77, 30.81], [7.74, 7.62, 44.62], [2.76, 7.62, 44.15], [0.84, 5.99, 43.4], [6.62, 5.99, 42.82], [4.55, 7.62, 42.48], [8.33, 7.62, 41.63], [2.02, 5.99, 41.02], [5.76, 5.99, 40.33], [3.77, 7.62, 39.82], [0.81, 4.36, 39.22], [7.51, 5.99, 38.68], [2.57, 5.99, 38.02], [4.96, 7.63, 37.33], [0.01, 7.62, 36.67], [6.71, 5.99, 36.12], [3.75, 6.0, 35.53], [1.78, 7.63, 35.04], [5.51, 7.62, 34.36], [7.92, 6.0, 33.73], [3.04, 5.99, 32.88], [0.97, 7.61, 32.54], [6.73, 4.36, 31.99], [4.8, 5.96, 31.18], [8.52, 5.96, 30.81], [7.74, 10.88, 44.62], [2.76, 10.88, 44.15], [0.84, 9.25, 43.4], [6.62, 9.25, 42.82], [4.55, 10.88, 42.48], [8.33, 10.88, 41.63], [2.02, 9.25, 41.02], [5.76, 9.25, 40.33], [3.77, 10.88, 39.82], [0.81, 7.62, 39.22], [7.51, 9.25, 38.68], [2.57, 9.25, 38.02], [4.96, 10.89, 37.33], [0.01, 10.88, 36.67], [6.71, 9.25, 36.12], [3.76, 9.26, 35.53], [1.77, 10.88, 35.03], [5.52, 10.88, 34.34], [7.9, 9.26, 33.69], [3.02, 9.25, 32.88], [0.96, 10.88, 32.52], [6.71, 7.61, 31.94], [4.79, 9.22, 31.19], [8.52, 9.22, 30.8]], "largest_force_eV_per_A": 0.051}, "notes_on_the_results": {"warnings": ["Spin–orbit coupling may close or invert PbSe's gap, so its edges may be out by a few tenths of an eV.", "The Fermi level has reached r²SCAN's own valence band, whose carriers hold it back, so the barriers are less sure. The edges are read just behind the relaxed atoms.", "A negative barrier's size isn't reliable, since the edges were corrected after the charge had settled, and the k-mesh misses the band's extremum. It means that there is little or no barrier, and that the other is about the gap.", "TaAs₂ has few states at its Fermi level, which its faces, strain or doping can therefore move, and it's calculated without spin–orbit coupling.", "The comparison with measurements had no search of the whole zone, and took every spin–orbit shift from r²SCAN, so it doesn't test how the edges of PbSe are found here."]}, "run_times": ["structure search with the learned potential PET-MAD and D3 (192 atoms): 357 s on 16 vCPUs (AMD EPYC).", "r²SCAN+rVV10 potentials and edges of a bulk crystal in our DFT code (2 atoms): 4 s on 16 vCPUs (AMD EPYC).", "HSE06 band edges of a bulk crystal in our DFT code (2 atoms): 6 s on 16 vCPUs (AMD EPYC).", "r²SCAN+rVV10 relaxation of a slab in our DFT code, 3 runs (96 to 192 atoms): 53 to 878 s each on 16 vCPUs (AMD EPYC, Intel Xeon).", "r²SCAN+rVV10 single point of a slab in our DFT code (192 atoms): 724 s on 60 vCPUs (Intel Xeon).", "r²SCAN+rVV10 single point of a slab in our DFT code, 2 runs (96 atoms): 166 to 238 s each on 16 vCPUs (AMD EPYC).", "HSE06 band edges of PbSe, at listed points and over the zone, in our DFT code (2 atoms): 9 s on 16 vCPUs (Intel Xeon).", "HSE06 band edges of PbSe over the zone, without and with spin–orbit coupling, each started from r²SCAN, in our DFT code (2 atoms): 41 s on 16 vCPUs (Intel Xeon)."]}